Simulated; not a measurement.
{"property": "wetting of a surface by a metal: the energies of its first pseudomorphic layers", "metal": "Ru", "substrate": "monolayer WS₂", "series": ["Whole layers on monolayer WS₂, by the metal", "Whole layers of Ru, by the substrate"], "slab": "It's one free-standing layer. Its cell has 3 atoms.", "method": "Plane-wave PAW DFT, with a dipole correction, a 15×15 k-mesh and 0.15 eV of Gaussian smearing, from which the energies are extrapolated to none. r²SCAN+rVV10 (cutoff 450 eV) chose the structures. PBEsol (420 eV) and rev-vdW-DF2 (420 eV) relaxed those again wherever they give a value, with no wider search. Each of these has its own lattice constant. In the DFT code each final energy had a search for lower electronic states with collinear spins, which doesn't try every magnetic order. There is no spin–orbit, zero-point or thermal term, and no vibrations were calculated. The free atom is in each method's lowest state, which needn't be the real atom's.", "search": "Each layer has one atom in the face's smallest cell. It was relaxed from several symmetric places on each of the lowest stacks so far. Each method then relaxed the best again from a shifted start with no symmetry, while the other places may be saddles. Structures in which the metal tears the sheet weren't searched for, and can lie lower. The face's smallest cell allows nothing with a longer period, such as a slightly denser or looser layer, a dislocation, a ripple, or an alloy or antiferromagnetic order within a layer, any of which could lie lower. The clean face is unreconstructed too, which favours wetting where the real one reconstructs.", "definitions": "A layer's energy is the best stack's with it less the best without it, for each atom, over the unstrained bulk metal. If the first is negative, a whole layer is lower than large islands on this bare surface, so the metal wets it in equilibrium. If it's positive, this pseudomorphic layer alone doesn't wet.", "known_errors": "This method missed our own mark against measurements. In r²SCAN+rVV10 the first layer's sign gave the observed growth in 29 of 35 pairs, and wrongly said 'wets' in 1 and 'does not wet' in 5, while guessing that metals alone are wetted gets 29. Most of the latter misses are cobalt's. Real growth needn't be in equilibrium, and no nitride or carbide was among those pairs. On twelve of their own faces, metals' layers, which should be zero, were within 0.04 eV of it (about 1% of their cohesive energies). The smallest cell can hold a layer that isn't stable. ", "layers'_energies_over_the_bulk_metal_eV": {"layer 1": {"r²SCAN+rVV10": 2.71, "PBEsol": 2.71, "rev-vdW-DF2": 2.79}, "layer 2": {"r²SCAN+rVV10": 0.76, "PBEsol": 1.06, "rev-vdW-DF2": 0.84}, "layer 3": {"r²SCAN+rVV10": 1.0, "PBEsol": 0.71, "rev-vdW-DF2": 0.67}}, "agreement_on_the_sign": {"layer 1": "all 3 methods agree", "layer 2": "all 3 methods agree", "layer 3": "all 3 methods agree"}, "first_layer's_change_of_the_surface_energy_J_per_m2": {"r²SCAN+rVV10": 4.99, "PBEsol": 5.06, "rev-vdW-DF2": 5.12}, "first_layer's_binding_against_free_atoms_eV": {"r²SCAN+rVV10": 3.96, "PBEsol": 5.06, "rev-vdW-DF2": 4.37}, "free_atom's_unpaired_electrons": {"r²SCAN+rVV10": 4.0, "PBEsol": 4.0, "rev-vdW-DF2": 4.0}, "bulk_metal_cohesive_energy_eV": {"r²SCAN+rVV10": 6.67, "PBEsol": 7.77, "rev-vdW-DF2": 7.16}, "in_r²SCAN+rVV10": {"surface_cell_ang": [[3.17, 0.0], [1.585, 2.745]], "bulk_metal": "hcp, with a = 2.697 Å and c = 4.253 Å", "principal_strains_of_the_layers_percent": {"against its own hcp (0001)": [17.6, 17.6]}, "clean_slab": {"highest_filled_and_lowest_empty_level_on_the_mesh_from_the_vacuum_eV": [-5.95, -3.98]}, "with 1 layer": {"neighbours_beneath_from_the_first_layer_up": ["3 S at 2.28 Å, and straight above W at a depth of 2.95 Å"], "top_layer's_other_places_over_this_one_eV": {"1 S at 2.11 Å, and straight above S at a depth of 2.11 Å": 0.45, "3 S at 2.37 Å": 0.77}, "bader_charges_from_the_first_layer_up_e": [0.21], "Hirshfeld_moments_from_the_first_layer_up_muB": [1.26], "top_layer's_d_band_centre_within_-10_to_8_eV_of_the_Fermi_level_eV": -1.38, "work_function_eV": 4.91, "atoms_ang": ["S 1.585 0.915 2.017", "W 0.000 0.000 3.574", "S 1.585 0.915 5.157", "Ru 4.755 2.745 6.523"]}, "with 2 layers": {"neighbours_beneath_from_the_first_layer_up": ["1 S at 2.44 Å, and straight above S at a depth of 2.44 Å", "3 Ru at 2.44 Å"], "bader_charges_from_the_first_layer_up_e": [0.12, 0.0], "Hirshfeld_moments_from_the_first_layer_up_muB": [1.26, 1.65], "top_layer's_d_band_centre_within_-10_to_8_eV_of_the_Fermi_level_eV": -1.36, "work_function_eV": 4.53, "atoms_ang": ["S 1.590 0.914 1.970", "W 0.004 -0.001 3.530", "S 1.590 0.914 5.111", "Ru 1.580 0.916 7.552", "Ru 3.164 1.831 9.162"]}, "with 3 layers": {"neighbours_beneath_from_the_first_layer_up": ["1 S at 2.27 Å, and straight above S at a depth of 2.27 Å", "3 Ru at 2.58 Å", "3 Ru at 2.48 Å, and straight above Ru at a depth of 3.50 Å"], "bader_charges_from_the_first_layer_up_e": [0.05, 0.08, -0.03], "Hirshfeld_moments_from_the_first_layer_up_muB": [-0.38, -1.21, -1.83], "top_layer's_d_band_centre_within_-10_to_8_eV_of_the_Fermi_level_eV": -1.36, "work_function_eV": 4.35, "atoms_ang": ["S 1.585 0.915 2.023", "W 0.000 0.000 3.580", "S 1.585 0.915 5.155", "Ru 1.584 0.915 7.429", "Ru 3.169 1.830 9.249", "Ru 6.339 3.660 10.930"]}}, "run_times": ["r²SCAN+rVV10 scan of a sheet's lattice constant in the DFT code (3 atoms): 13 s on 8 vCPUs (AMD EPYC).", "r²SCAN+rVV10 relaxation of a clean slab (3 atoms): 20 s on 16 vCPUs (AMD EPYC).", "r²SCAN+rVV10 relaxation of whole layers, with the search for lower states, in the DFT code, 29 runs (4 to 6 atoms): 43 to 785 s each on 8 vCPUs (AMD EPYC, Intel Xeon).", "r²SCAN+rVV10 relaxation of whole layers from a shifted start, with no symmetry, in the DFT code, 3 runs (4 to 6 atoms): 26 to 144 s each on 8 vCPUs (AMD EPYC).", "PBEsol scan of a sheet's lattice constant in the DFT code (3 atoms): 12 s on 8 vCPUs (AMD EPYC).", "PBEsol relaxation of a clean slab (3 atoms): 4 s on 16 vCPUs (AMD EPYC).", "PBEsol relaxation of whole layers, with the search for lower states, in the DFT code, 3 runs (4 to 6 atoms): 29 to 70 s each on 8 vCPUs (AMD EPYC).", "PBEsol relaxation of whole layers from a shifted start, with no symmetry, in the DFT code, 3 runs (4 to 6 atoms): 15 to 20 s each on 8 vCPUs (AMD EPYC).", "rev-vdW-DF2 scan of a sheet's lattice constant in the DFT code (3 atoms): 23 s on 8 vCPUs (AMD EPYC).", "rev-vdW-DF2 relaxation of a clean slab (3 atoms): 4 s on 16 vCPUs (AMD EPYC).", "rev-vdW-DF2 relaxation of whole layers, with the search for lower states, in the DFT code, 3 runs (4 to 6 atoms): 49 to 97 s each on 8 vCPUs (AMD EPYC).", "rev-vdW-DF2 relaxation of whole layers from a shifted start, with no symmetry, in the DFT code, 3 runs (4 to 6 atoms): 13 to 20 s each on 8 vCPUs (AMD EPYC).", "r²SCAN+rVV10 single point of a clean slab, with the search for lower states, in the DFT code (3 atoms): 15 s on 16 vCPUs (AMD EPYC).", "r²SCAN+rVV10 states of a free atom in the DFT code (1 atoms): 40 s on 8 vCPUs (AMD EPYC).", "r²SCAN+rVV10 relaxation of a bulk metal in the DFT code (2 atoms): 12 s on 8 vCPUs (AMD EPYC).", "PBEsol single point of a clean slab, with the search for lower states, in the DFT code (3 atoms): 9 s on 16 vCPUs (AMD EPYC).", "PBEsol states of a free atom in the DFT code (1 atoms): 14 s on 8 vCPUs (AMD EPYC).", "PBEsol relaxation of a bulk metal in the DFT code (2 atoms): 8 s on 8 vCPUs (AMD EPYC).", "rev-vdW-DF2 single point of a clean slab, with the search for lower states, in the DFT code (3 atoms): 11 s on 16 vCPUs (AMD EPYC).", "rev-vdW-DF2 states of a free atom in the DFT code (1 atoms): 24 s on 8 vCPUs (AMD EPYC).", "rev-vdW-DF2 relaxation of a bulk metal in the DFT code (2 atoms): 9 s on 8 vCPUs (AMD EPYC)."]}